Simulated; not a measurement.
{"formula": "Nb3MoTe8", "space_group": "Pm", "property": "magnetic ground state among collinear orders", "method": {"name": "r²SCAN+rVV10", "program": "dft", "known_error": "On metals with no moment on V to Ni or in an f shell in our tests, it told rightly whether a magnet has a net moment or is an antiferromagnet in 4 of 7, gave moments to 7 of 18 that have no magnetic order, and made weak magnets' moments several times too large. Its competing phases and elements may have used any of our builds. Put on one zero, their energies agreed within 0.13 meV per atom in nine of ten, but about one magnetic run in fifty ended in another state."}, "notes": ["The moments are spins alone, and a site's is that within a sphere whose radius is about 0.4 of its atom's shortest bond.", "A label such as Nb1 counts that element's sites, in the structure's order.", "The values with spin–orbit coupling rest on a further run, with no atom moved and the spins started along c. All the others leave it out.", "r²SCAN+rVV10 can give a metal moments that are too large, or that the real one lacks, and can choose the wrong order."], "caution": "Some of these results are doubtful; see the notes after them.", "structure": {"cell": {"a": 6.337, "b": 3.665, "c": 14.031, "beta": 98.65}, "sites": [["Nb", "1a", 0, 0, 0], ["Nb", "1a", 0.4893, 0, 0.4995], ["Nb", "1b", -0.0142, 0.5, 0.4998], ["Mo", "1b", 0.4744, 0.5, 1.0004], ["Te", "1a", 0.1101, 0, 0.3685], ["Te", "1a", 0.1981, 0, 0.6314], ["Te", "1a", 0.609, 0, 0.8756], ["Te", "1a", 0.6924, 0, 0.1253], ["Te", "1b", 0.1137, 0.5, 0.8673], ["Te", "1b", 0.2016, 0.5, 0.1336], ["Te", "1b", 0.6107, 0.5, 0.3671], ["Te", "1b", 0.6986, 0.5, 0.633]], "relaxed_in": "r²SCAN+rVV10", "starting_structure": "a guess, made by putting other elements into another crystal's structure, and relaxing or resizing it with learned potentials"}, "values": {"magnetic_order": "antiferromagnetic", "kind_of_order_is_decided_in_this_method": true, "net_moment_μB_per_formula_unit": 0.0, "site_moments_μB": {"Nb1": [0.25, -0.25], "Nb2": [0.55, -0.55], "Nb3": [0.16, -0.16], "Mo": [0.35, -0.35]}, "with_spin_orbit": {"sizes_of_spin_moments_μB": {"Nb": {"from": 0.15, "to": 0.53}, "Mo": 0.35}}, "without_it_on_the_same_k_points": {"sizes_of_spin_moments_μB": {"Nb": {"from": 0.16, "to": 0.55}, "Mo": 0.36}}, "list_of_orders": [{"order": "the ground state's order (spins opposed in all of the Mo–Nb1 pairs at 3.55 Å, none of the Nb1–Nb2 pairs at 7.20 Å and all of the Mo–Nb3 pairs at 7.23 Å)", "energy_meV_per_magnetic_atom": -2.2}, {"order": "spins opposed in all of the Mo–Nb1 pairs at 3.55 Å, none of the Nb1–Nb2 pairs at 7.20 Å and none of the Mo–Nb3 pairs at 7.23 Å", "energy_meV_per_magnetic_atom": -2.0}, {"order": "spins opposed in all of the Mo–Nb1 pairs at 3.55 Å, all of the Nb1–Nb2 pairs at 7.20 Å and none of the Mo–Nb3 pairs at 7.23 Å", "energy_meV_per_magnetic_atom": -1.9}, {"order": "spins opposed in none of the Mo–Nb1 pairs at 3.55 Å, all of the Nb1–Nb2 pairs at 7.20 Å and all of the Mo–Nb3 pairs at 7.23 Å (0.2 to 0.6 μB on Nb)", "energy_meV_per_magnetic_atom": 0}]}, "ground_state": {"method": "r²SCAN+rVV10", "program": "dft", "energy_above_hull_meV_per_atom": 10}, "notes_on_the_results": {"notes": ["By their coarse meshes of k-points, the list's energies can be several meV off.", "Spins are parallel out to 3.66 Å, and opposed in all of the Mo–Mo pairs at 6.34 Å and in all of the Nb2–Nb2 pairs at 6.34 Å. That leaves out the Nb atoms with smaller moments. The spins form (1 0 −1) layers 2.9 to 3.1 Å apart, two up and two down.", "This is the lowest state found from 25 collinear starts. The list's distances and energies, per magnetic atom, are from rougher runs with fewer k-points, on the structure relaxed from parallel spins. With the two compared states relaxed and with the full k-points, this state lies 6.0 meV per magnetic atom below parallel spins. The list leaves out further states, from −1.7 up. The atoms that count as magnetic here are 1/3 of the Nb and all of the Mo."]}}